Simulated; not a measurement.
{"formula": "K3ScGe2O7", "space_group": "P6_3/mmc", "property": "Bader charges", "method": {"name": "r²SCAN, with Bader's analysis of the density", "program": "our DFT code", "known_error": "In our tests on over 100 crystals, our DFT code's and VASP's mean charges of an element differed by 0.01 e in the median, and by about 0.3 e at most, in perchlorates, where our DFT code's match a calculation with all the electrons."}, "notes": ["A Bader charge is not an oxidation state: in a salt it's usually smaller, and in an alloy it also counts how the atoms share the space.", "Our own script averages the atoms' charges, and gives any maximum of the density on a bond between two like atoms of a non-metal or metalloid to those atoms.", "The remaining notes are on the crystal's structure and ground state.", "The gap in r²SCAN is typically 20 to 30% too narrow, by our tests."], "structure": {"cell": {"a": 5.767, "c": 14.32}, "sites": [["K", "2b", 0, 0, 0.25], ["K", "4f", "1/3", "2/3", 0.5879], ["Sc", "2a", 0, 0, 0], ["Ge", "4f", "1/3", "2/3", 0.1263], ["O", "2c", "1/3", "2/3", 0.25], ["O", "12k", 0.1676, 0.3352, 0.0897]], "relaxed_in": "r²SCAN", "starting_structure": "a guess, made by putting other elements into another crystal's structure, and relaxing or resizing it with learned potentials"}, "values": {"mean_charges_e": {"K": 0.85, "Sc": 2.17, "Ge": 2.45, "O": -1.38}, "mean_basin_volumes_Å3": {"K": 19.5, "Sc": 8.4, "Ge": 7.8, "O": 16.5}}, "ground_state": {"method": "r²SCAN", "program": "our DFT code", "energy_above_hull_meV_per_atom": 0, "magnetic_order": "none"}, "notes_on_the_results": {"notes": ["The basins leave out 4% of the cell, where the density is under 0.001 electrons per bohr³."]}, "run_times": {"this_property": ["Our DFT code, r²SCAN single point with Bader charges (26 atoms, 147 k-points): 54 s on 4 vCPUs (Intel Xeon)."]}}